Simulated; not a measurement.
{"material": "amorphous Si₈₀Sr₁₄Ti₆ oxide", "family": "silicate, aluminate and oxynitride glasses", "design": {"Al": 0, "Mg": 0, "Sr": 14, "La": 0, "Y": 0, "Sc": 0, "Ta": 0, "Ti": 6, "nitrogen": 0}, "nominal_atomic_percent": {"Si": 27.97, "Sr": 4.89, "Ti": 2.1, "O": 65.03}, "method": "One small cell of this glass, which a learned potential quenched from the melt. r²SCAN in the DFT code relaxed the atoms without spin, in a cell whose volume the potential had set, and HSE06 was run on the result. A gap lies between a cell's highest filled and lowest empty levels at Γ, so tail and defect states count. The formation energy is from the elements' crystals and O₂ and N₂ molecules, with no correction. The quench is many orders of magnitude faster than any real melt's, and the glass has no hydrogen or pores, so a deposited film may be denser or lighter. This composition may crystallise or unmix when it is really melted.", "check_against_measurements": "None of these values has been checked against measurements.", "atoms_in_the_cell": {"O": 52, "Si": 22, "Sr": 4, "Ti": 2}, "shows_crystalline_order": false, "formation_energy_ev_per_atom": -3.003, "r2scan_gap_ev": 3.725, "hse06_gap_ev": 5.077, "relaxation": {"converged": true, "steps": 7, "energy_change_ev": -0.112, "largest_force_left_ev_per_angstrom": 0.049}, "structure_from_the_learned_potential": {"cubic_cell_side_angstrom": 10.669, "positions_angstrom": {"O": [[7.452, 0.28, 2.529], [0.469, 0.776, 0.889], [0.812, 4.9, 0.601], [5.152, 1.779, 7.348], [0.439, 1.974, 6.334], [10.43, 7.29, 0.063], [9.827, 7.46, 8.123], [4.383, 7.047, 2.58], [5.414, 4.697, 3.46], [6.361, 7.006, 4.364], [9.999, 10.331, 3.043], [9.736, 3.672, 5.035], [2.742, 5.686, 7.433], [5.757, 9.222, 9.128], [1.716, 0.817, 3.271], [3.348, 9.619, 5.623], [5.591, 0.065, 0.828], [3.962, 0.718, 9.469], [7.743, 10.645, 8.095], [8.581, 1.196, 4.647], [6.754, 4.505, 1.21], [3.629, 1.521, 5.06], [1.443, 10.331, 7.197], [2.641, 2.147, 7.454], [8.83, 7.014, 5.563], [10.128, 2.281, 2.823], [1.605, 4.387, 5.529], [4.354, 3.348, 9.432], [2.933, 8.318, 7.935], [8.382, 2.67, 7.862], [4.124, 3.864, 6.139], [4.69, 6.554, 9.034], [7.825, 3.478, 3.341], [3.793, 6.099, 4.946], [6.509, 1.855, 9.523], [8.172, 5.412, 7.503], [10.54, 4.191, 7.56], [3.578, 8.706, 0.62], [5.694, 2.281, 2.366], [4.891, 10.616, 3.302], [8.851, 4.437, 9.77], [1.826, 7.088, 1.697], [0.757, 1.45, 9.004], [2.116, 6.525, 9.718], [1.22, 8.035, 5.84], [8.062, 9.133, 4.356], [10.603, 9.673, 9.632], [2.608, 9.012, 3.106], [8.241, 8.621, 9.824], [8.777, 6.947, 2.992], [7.379, 8.031, 7.438], [9.03, 1.17, 10.004]], "Si": [[0.291, 3.584, 6.08], [9.036, 2.635, 4.006], [7.919, 1.428, 8.836], [5.015, 6.223, 3.843], [10.534, 0.566, 10.076], [1.155, 6.43, 0.347], [9.81, 8.253, 9.565], [0.32, 0.904, 2.507], [9.008, 4.165, 8.225], [7.931, 7.472, 4.239], [3.933, 2.285, 6.412], [3.055, 5.065, 5.964], [6.377, 3.745, 2.553], [8.475, 10.531, 3.683], [3.237, 6.841, 8.531], [7.261, 9.156, 8.605], [5.894, 0.673, 2.275], [1.307, 1.208, 7.467], [2.209, 8.986, 6.612], [8.582, 6.969, 7.156], [4.95, 1.938, 8.986], [3.182, 7.992, 2.018]], "Sr": [[0.326, 7.984, 3.759], [9.149, 4.986, 1.423], [1.998, 3.861, 9.364], [6.218, 4.907, 9.614]], "Ti": [[3.252, 10.613, 4.094], [4.582, 9.893, 10.308]]}}, "structure_relaxed_by_dft": {"cubic_cell_side_angstrom": 10.669, "positions_angstrom": {"O": [[7.443, 0.29, 2.557], [0.447, 0.786, 0.878], [0.83, 4.932, 0.594], [5.129, 1.77, 7.341], [0.431, 1.974, 6.336], [10.424, 7.305, 0.057], [9.82, 7.467, 8.127], [4.381, 7.011, 2.548], [5.415, 4.677, 3.473], [6.353, 6.985, 4.334], [9.978, 10.304, 3.017], [9.748, 3.659, 5.018], [2.761, 5.721, 7.404], [5.783, 9.251, 9.142], [1.692, 0.783, 3.261], [3.316, 9.64, 5.606], [5.625, 0.081, 0.836], [3.972, 0.735, 9.501], [7.772, 10.647, 8.07], [8.608, 1.152, 4.669], [6.79, 4.486, 1.24], [3.586, 1.55, 5.055], [1.431, 10.342, 7.197], [2.632, 2.17, 7.473], [8.802, 6.995, 5.578], [10.109, 2.255, 2.823], [1.604, 4.383, 5.534], [4.373, 3.359, 9.433], [2.949, 8.34, 7.9], [8.392, 2.679, 7.866], [4.124, 3.872, 6.164], [4.654, 6.571, 9.084], [7.818, 3.437, 3.373], [3.763, 6.093, 4.912], [6.508, 1.853, 9.497], [8.164, 5.416, 7.539], [10.527, 4.211, 7.542], [3.62, 8.741, 0.633], [5.683, 2.281, 2.374], [4.89, 10.599, 3.311], [8.893, 4.426, 9.786], [1.848, 7.111, 1.643], [0.742, 1.458, 8.999], [2.074, 6.552, 9.66], [1.183, 8.051, 5.852], [8.059, 9.097, 4.342], [10.624, 9.678, 9.613], [2.628, 8.987, 3.126], [8.257, 8.652, 9.825], [8.795, 6.887, 3.015], [7.369, 8.024, 7.468], [9.022, 1.166, 9.992]], "Si": [[0.295, 3.578, 6.082], [9.029, 2.593, 4.025], [7.915, 1.429, 8.817], [5.002, 6.205, 3.823], [10.521, 0.565, 10.06], [1.157, 6.455, 0.313], [9.816, 8.264, 9.562], [0.303, 0.88, 2.502], [9.016, 4.171, 8.245], [7.93, 7.433, 4.234], [3.914, 2.288, 6.408], [3.06, 5.065, 5.96], [6.383, 3.734, 2.567], [8.475, 10.5, 3.691], [3.234, 6.867, 8.513], [7.278, 9.176, 8.606], [5.89, 0.679, 2.306], [1.315, 1.215, 7.469], [2.189, 8.995, 6.599], [8.572, 6.969, 7.171], [4.946, 1.947, 8.973], [3.199, 8.004, 2.008]], "Sr": [[0.372, 7.962, 3.728], [9.175, 4.936, 1.441], [2.026, 3.874, 9.397], [6.198, 4.948, 9.657]], "Ti": [[3.241, 10.627, 4.095], [4.616, 9.919, 10.321]]}}, "run_times": ["a learned potential's quench at 7 K/ps in LAMMPS, 4 melts to a run, 4 runs (400 to 401 atoms): 2,776 to 3,240 s each on 4 vCPUs (Intel Xeon).", "a learned potential's quench of 6 small cells in LAMMPS (80 atoms): 281 s on 4 vCPUs (AMD EPYC).", "r²SCAN relaxation, 6 runs (80 atoms): 26 to 94 s each on 16 vCPUs (AMD EPYC, Intel Xeon).", "r²SCAN single point, 6 runs (80 atoms): 6 to 11 s each on 16 vCPUs (AMD EPYC, Intel Xeon).", "HSE06 single point, 6 runs (80 atoms): 13 to 33 s each on 16 vCPUs (AMD EPYC, Intel Xeon)."]}